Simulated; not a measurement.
{"formula": "Ca3La4O9", "space_group": "R3", "property": "lattice thermal conductivity", "of": {"temperature_K": 300}, "method": {"name": "harmonic phonons by finite displacements in r²SCAN", "program": "Our DFT code for the forces and phonopy 4.13 for the interpolation, with our own scripts for the force constants and sums", "known_error": "In our tests of r²SCAN, 11 of 136 crystals with a measured structure had an imaginary mode, and in 7 crystals whose lowest mode was at 20i to 73i cm⁻¹, VASP's lay within 9 cm⁻¹ of it."}, "notes": ["The remaining notes are on the crystal's structure and ground state.", "The gap in r²SCAN is typically 20 to 30% too narrow, by our tests."], "caution": "Some of these results are doubtful; see the notes after them.", "structure": {"cell": {"a": 6.029, "c": 26.612}, "sites": [["Ca", "3a", 0, 0, 0], ["Ca", "3a", 0, 0, 0.1808], ["Ca", "3a", 0, 0, 0.5635], ["La", "3a", 0, 0, 0.3064], ["La", "3a", 0, 0, 0.4365], ["La", "3a", 0, 0, 0.7376], ["La", "3a", 0, 0, 0.8722], ["O", "9b", 0.0229, 0.6668, 0.036], ["O", "9b", 0.0269, 0.3381, 0.9225], ["O", "9b", 0.0233, 0.6948, 0.4857]], "relaxed_in": "r²SCAN", "starting_structure": "a guess, made by putting other elements into a known structure and scaling its cell"}, "values": {"conductivity_W_per_m_K": null}, "ground_state": {"method": "r²SCAN", "program": "our DFT code", "energy_above_hull_meV_per_atom": 186, "magnetic_order": "none"}, "notes_on_the_results": {"notes": ["No conductivity was calculated, since the Boltzmann equation needs every phonon to be real.", "There are imaginary modes at 4 of the 4 wavevectors that were calculated. The lowest calculated mode is 83i cm⁻¹ at Γ. It has 81% of its kinetic energy on O and 13% on Ca. O moves furthest. So the crystal would distort at 0 K, unless zero-point motion prevents it. Heat can make such a structure stable, which harmonic phonons can't show.", "The remaining notes are on the crystal's structure and ground state.", "The crystal's relaxation moved far from the starting structure."]}, "run_times": {"this_property": ["Our DFT code, r²SCAN single point, 33 runs (16 atoms, 32 k-points): 15 to 22 s each on 4 vCPUs (AMD EPYC), summing to 11 min.", "Our DFT code, r²SCAN single point, 112 runs (32 atoms, 16 k-points): 9 to 20 s each on 16 vCPUs (AMD EPYC), summing to 27 min.", "Our DFT code, r²SCAN DFPT permittivity and Born charges with their ground state (16 atoms, 32 k-points, further k-points of its own for the field's response): 11 s on 16 vCPUs (AMD EPYC).", "phonopy, phonon spectrum and thermal properties from given force constants (16 atoms): 18 s on 4 vCPUs (Intel Xeon).", "phonopy, phonon density of states from given force constants (16 atoms): 8 s on 4 vCPUs (Intel Xeon).", "Together these used 8.1 vCPU-hours."]}}